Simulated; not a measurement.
{"property": "segregation of a dopant, solute or vacancy to a planar fault", "host": "Al", "host_structure": "fcc", "fault": "intrinsic stacking fault on (1 1 1)", "guest": "interstitial N", "series": ["Interstitials at the intrinsic stacking fault on (1 1 1) in fcc Al"], "definition": "A segregation energy is that of the cell with the guest at a site, less that with it at the reference, 12.1 Å from the fault's middle. A negative one means that the fault binds the guest.", "method": "r²SCAN in VASP 6.6.1, with plane waves and PAW, in a fixed periodic cell of 132 sites, in which the faults lie 25 Å apart and the guest 9.8 Å from its images. The learned potential PET-MAD, which knows no charge, relaxed 11 starts, in the empty spheres near the fault and far from it. r²SCAN relaxed every atom from 6 starts, among them the potential's lowest forms, with no shake to break a start's symmetry. It took the PAW files Al and N, and our own optimiser moved the atoms. Any Bader charges are critic2's, on VASP's grid, and any moments are within the PAW spheres. The plane waves had a cutoff of 500 eV, with Gaussian smearing of 0.2 eV, and energies are taken to zero width. It was relaxed on 4×4×1 k-points, and its energy is on 10×10×3. Each final structure was run with and without spin, on the coarser mesh, and the lower state kept. PBEsol and RPBE repeated the main sites as single points on r²SCAN's structures, at 500 and 500 eV. The structures were scaled by 1.007 for PBEsol and 1.018 for RPBE, which brings the pure host to that functional's own volume. There is no spin–orbit coupling, and no vibration or temperature. Neighbours are listed out to 3.44 Å, or to 1.22 times the nearest one's distance if that is more. The clean fault's and the perfect crystal's values are from smaller cells, with their own meshes and cutoffs.", "known_errors": "These segregation energies haven't been checked against measurements. Wider or longer cells, or denser k-meshes, moved the energies of ten substitutional solutes in nonmagnetic elemental metals by 0.005 eV (5%) on average, and at most by 0.02. Larger cells weren't tried in compounds. A search with three times the starts and no symmetry changed one of 13 cases drawn at random, none of them an interstitial, by over 0.01 eV. That was Ni in TiN, by 0.06, which can leave its site in several directions. A metal's expansion is an estimate, corrected by the finer mesh's stress and a guessed stiffness, and can differ by 0.05 Å from its relaxed structure's. Any checks and tests that are quoted were made in another program, our DFT code, on like cells. On six nonmagnetic solutes in metals, the two programs' segregation energies differed on average by 0.005 eV (6%) in r²SCAN, and 0.006 (9%) in PBEsol and RPBE.", "segregation_energy_on_the_lowest_site_found_in_the_fault's_own_layers_eV": {"r2SCAN": -0.096, "PBEsol": -0.04, "RPBE": -0.032}, "agreement": "The methods agree on the sign. They span 0.064, or 114% of their mean size.", "sites": [{"height_ang": -0.78, "segregation_energy_eV": {"r2SCAN": -0.096, "PBEsol": -0.04, "RPBE": -0.032}, "r2SCAN": {"neighbours_ang": "3 Al at 1.855, 1 Al at 1.925, 1 Al at 2.833, 3 Al at 3.340", "bader_charge_e": -2.5, "segregation_on_the_coarser_mesh_eV": -0.097}}, {"height_ang": 1.5, "segregation_energy_eV": {"r2SCAN": -0.056}, "r2SCAN": {"neighbours_ang": "3 Al at 1.853, 1 Al at 1.935, 1 Al at 2.796, 3 Al at 3.337", "bader_charge_e": -2.5, "segregation_on_the_coarser_mesh_eV": -0.068}}, {"height_ang": -2.88, "segregation_energy_eV": {"r2SCAN": -0.02}, "r2SCAN": {"neighbours_ang": "4 Al at 1.856, 3 Al at 3.345, 6 Al at 3.357, 3 Al at 3.362", "bader_charge_e": -2.5, "segregation_on_the_coarser_mesh_eV": 0.029}}, {"height_ang": 4.07, "segregation_energy_eV": {"r2SCAN": 0.034}, "r2SCAN": {"neighbours_ang": "4 Al at 1.852, 9 Al at 3.345, 3 Al at 3.374", "bader_charge_e": -2.5, "segregation_on_the_coarser_mesh_eV": 0.077}}, {"height_ang": -11.55, "segregation_energy_eV": {"r2SCAN": 0.797}, "r2SCAN": {"neighbours_ang": "1 Al at 2.031, 4 Al at 2.041, 1 Al at 2.055", "bader_charge_e": -2.8, "segregation_on_the_coarser_mesh_eV": 0.834}}, {"height_ang": -12.12, "role": "the reference", "stands_at_eV": 0.0, "r2SCAN": {"neighbours_ang": "4 Al at 1.852, 3 Al at 3.340, 3 Al at 3.348, 6 Al at 3.356", "bader_charge_e": -2.5}}], "relaxation_volume_at_the_reference_from_the_cell's_pressure_r2SCAN_ang3": 11.6, "clean_fault_r2SCAN": {"energy_mJ_per_m2": 161, "expansion_along_the_normal_ang": 0.05, "volume_for_each_site_ang3": 15.9}, "perfect_crystal_r2SCAN": {"space_group": "Fm-3m (225)", "unstrained_cell_to_which_the_indices_refer": {"a_ang": 3.989, "b_ang": 3.989, "c_ang": 3.989, "alpha": 90.0, "beta": 90.0, "gamma": 90.0}, "bulk_modulus_at_fixed_shape_and_sites_GPa": 93}, "structures_r2SCAN": {"about": "The atoms are those nearest the guest, in Å from it, with z along the fault's normal.", "cell_ang": [[8.462, -4.885, 0.0], [0.0, 9.771, 0.0], [0.0, 0.0, 25.387]], "at_a_height_of_-0.78_ang": ["N 0.000 0.000 0.000", "Al -1.566 -0.904 -0.412", "Al 0.000 1.808 -0.412", "Al 1.566 -0.904 -0.412", "Al 0.000 0.000 1.925", "Al 0.000 0.000 -2.833", "Al 2.874 1.659 -0.377", "Al 0.000 -3.319 -0.377", "Al -2.874 1.659 -0.377", "Al 1.440 2.465 1.958", "Al 2.855 0.014 1.958", "Al -1.415 -2.479 1.958", "Al 1.415 -2.479 1.958", "Al -2.855 0.014 1.958", "Al -1.440 2.465 1.958", "Al 1.419 2.440 -2.700", "Al 2.823 0.009 -2.700", "Al -1.404 -2.450 -2.700", "Al 1.404 -2.450 -2.700", "Al -2.823 0.009 -2.700", "Al -1.419 2.440 -2.700", "Al -1.428 4.094 -0.381", "Al 2.832 -3.283 -0.381", "Al -1.407 -0.812 4.254", "Al 0.000 1.625 4.254", "Al 1.407 -0.812 4.254"], "at_the_reference": ["N 0.000 0.000 0.000", "Al -1.515 0.875 -0.603", "Al 0.000 -1.750 -0.603", "Al 1.515 0.875 -0.603", "Al 0.000 0.000 1.855", "Al -2.848 -1.644 -0.585", "Al 2.848 -1.644 -0.585", "Al 0.000 3.288 -0.585", "Al -1.434 -0.828 -2.910", "Al 0.000 1.656 -2.910", "Al 1.434 -0.828 -2.910", "Al 1.435 2.472 1.759", "Al 2.858 0.007 1.759", "Al -1.423 -2.478 1.759", "Al 1.423 -2.478 1.759", "Al -2.858 0.007 1.759", "Al -1.435 2.472 1.759", "Al -2.826 3.271 -0.573", "Al 1.419 -4.083 -0.573", "Al 2.826 1.632 -2.898", "Al 0.000 -3.263 -2.898", "Al -2.826 1.632 -2.898", "Al -1.418 -0.819 4.063", "Al 0.000 1.638 4.063", "Al 1.418 -0.819 4.063", "Al -4.221 -2.437 1.754", "Al 0.000 4.874 1.754", "Al 4.221 -2.437 1.754", "Al 0.000 0.000 -5.197", "Al -1.413 4.082 -2.895"]}, "run_times": ["r²SCAN relaxation of the perfect crystal, in VASP (1 atoms): 258 s on 16 vCPUs (AMD EPYC).", "r²SCAN relaxation of a fault, with single points of it and of the perfect crystal, in VASP (11 atoms): 968 s on 32 vCPUs (AMD EPYC).", "a search of a guest's sites and forms on the learned potential PET-MAD (132 atoms): 36 s on 16 vCPUs (AMD EPYC).", "r²SCAN runs of the wide cell without a guest, in VASP, 2 runs (132 atoms): 4,060 to 6,777 s each on 32 vCPUs (AMD EPYC).", "r²SCAN relaxation and single point of a guest at one site, in VASP, 6 runs (133 atoms): 5,527 to 25,172 s each on 32 vCPUs (AMD EPYC, Intel Xeon).", "PBEsol search for the perfect crystal's volume, in VASP (1 atoms): 50 s on 16 vCPUs (AMD EPYC).", "PBEsol single points on r²SCAN's structures, in VASP, 2 runs (133 atoms): 4,222 to 6,046 s each on 32 vCPUs (AMD EPYC).", "RPBE search for the perfect crystal's volume, in VASP (1 atoms): 55 s on 16 vCPUs (AMD EPYC).", "RPBE single points on r²SCAN's structures, in VASP, 2 runs (133 atoms): 5,695 to 5,845 s each on 32 vCPUs (AMD EPYC)."]}